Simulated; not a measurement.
{"material": "Pnma Ni₂Si(001) on Cc Cu₂SiS₃(010)", "family": "metals on semiconductors and insulators", "design": {"substrate": "Cu2SiS3", "film": "Ni2Si", "fit": 1}, "method": "One abrupt interface between two stoichiometric slabs in vacuum, at 0 K, with the film strained to the substrate. Indices are on the axes of each space group's standard setting. Each crystal was relaxed beforehand in r²SCAN+rVV10 in VASP. The learned potential PET-MAD ranked its faces and endings, and with D3 chose the arrangement, and but for magnetic metals and some other magnets set the film's thinning and inner displacements and each slab's far face, which DFT holds as they are. r²SCAN+rVV10 in our DFT code (PAW, 480 eV, dipole correction) relaxed up to 6 Å on each side of the interface, and the same atoms of each slab alone, for up to three pairs of endings. The values are those of the pair with the highest work of separation less the cost of its two cuts, which is the potential's less what the bare slabs gain in DFT. Band edges are those of the unstrained bulk crystals in HSE06, plus any spin–orbit shift from r²SCAN in VASP, lined up by the atoms' potentials in each slab's middle, and followed to the interface along any field there.", "check_against_measurements": {"summary": "The barriers were compared with published measurements on 249 pairs, whatever face was measured and with a pair's two barriers related by its measured gap, and were 0.45 eV off for electrons and 0.53 for holes (root mean square), with the largest misses on wide gaps. Their differences between two substrates under one metal beat predicting none, though for electrons only narrowly without the gaps of over 5 eV, but those between two metals on one substrate didn't: they were 0.44 eV off against 0.38, though 70% of those measured at 0.2 eV or more had the right sign. The works were compared with those of 62 pairs, mostly from liquid drops on ceramics or glass and then raised by 28% (the median by which the solid metals' calculated surface energies exceed their liquids' measured surface tensions), and were 0.76 J/m² too high on average, most of all on nitrides, SiC and diamond, and their differences were worse than predicting none (1.04 against 0.54 J/m²). The dipole is unchecked. Where two metals' barriers were calculated to differ by 0.65 eV or more, the measured difference was typically a third of that, so a ranking of metals is the calculation's, and may not hold in real contacts. The 25 electron barriers that were calculated at 0.6 eV or less, with 1.5 eV or more for holes, were 0.5 eV too low on average. About a fifth of the library was added after this comparison: most of its magnets, ordered alloys and semimetals, every crystal of over 24 atoms, and those with Pr, Nd or a noble gas. Eleven electron barriers with those metals, seven of them Cr's, were then 0.77 eV off, or 0.43 without Cr on BN, which was 2.2 eV too low. Three more were stopped unfinished.", "properties": {"electron barrier": {"bar": "missed, with an error in a change of substrate of 0.63 eV, against a bar of 0.40 and 1.31 for predicting no change", "least_change_taken_as_resolved": "0.65 eV"}, "hole barrier": {"bar": "missed, with an error in a change of substrate of 0.80 eV, against a bar of 0.40 and 1.71 for predicting no change", "least_change_taken_as_resolved": "0.8 eV"}}, "failed": {"a barrier's change between two metals on one substrate": "an error of 0.44 eV, against a bar of 0.40 and 0.38 for predicting no change", "work of separation": "an error in a change of 1.04 J/m², against a bar of 0.45 and 0.54 for predicting no change"}}, "known_limit": "Against measurements of liquid metals on crystals with a gap, this method's works of separation did worse than predicting no change. They are those of ideal, clean faces, and can be many times the measured ones, above all on diamond, SiC and nitrides. Our DFT code often warns that a k-mesh, which is shifted off Γ, lacks the crystal's symmetry. For 107 bulk crystals with that warning, the HSE06 gaps were within 0.1 eV of VASP's. Its effect on the slabs is untested.", "warnings": ["Nothing tests how far the two crystals would react in time, or whether this interface could be grown. Other faces, endings or oxygen contents can give very different values."], "substrate": {"formula": "Cu2SiS3", "space_group": "Cc", "lattice_lengths_A": [6.284, 11.067, 6.266], "face": "(010)", "cells_in_the_ending": 1, "outer_planes_before_relaxing": "CuSiS₂, Cu₂S₂ at 1.9 Å", "on_the_relaxed_bare_face": "each element's outermost atom lies at a depth of 0.0 Å for S, 0.9 Å for Cu and 0.9 Å for Si", "hse06_gap_eV": 2.51, "r2scan_rvv10_gap_without_spin_orbit_coupling_eV": 1.66, "spin_orbit_coupling_included": true, "bare_ionisation_energy_eV": 6.07, "bare_electron_affinity_eV": 3.56}, "film": {"formula": "Ni2Si", "space_group": "Pnma", "lattice_lengths_A": [4.913, 3.698, 6.996], "face": "(001)", "cells_in_the_ending": 1, "outer_planes_before_relaxing": "Ni, Si at 0.6 Å, Ni at 1.0 Å, Ni at 1.9 Å", "on_the_relaxed_bare_face": "each element's outermost atom lies at a depth of 0.0 Å for Ni and 0.3 Å for Si", "note": "The lattice lengths are the unstrained crystal's, and the bare levels the strained film's.", "bare_work_function_eV": 4.79}, "fit": "2 cells of Ni₂Si(001) on 1 of Cu₂SiS₃(010), with [110] along [001], in 37.4 Å² and 96 atoms; the film is strained by +3.6% and −0.7% in the plane and −0.7% along its normal", "values": {"electron_barrier_eV": 1.66, "hole_barrier_eV": 0.84, "work_of_separation_J_per_m2": 1.99, "shortest_distance_across_A": 2.15, "interface_dipole_eV": -0.44}, "standard_errors": {"work_of_separation_J_per_m2": 0.03, "electron_barrier_eV": 0.27, "hole_barrier_eV": 0.27, "interface_dipole_eV": 0.33, "shortest_distance_across_A": 0.03}, "definitions": {"electron_barrier_eV": "The substrate's conduction edge less the Fermi level.", "hole_barrier_eV": "The Fermi level less the substrate's valence edge.", "work_of_separation_J_per_m2": "The energy to part the interface into two relaxed slabs, with the film still strained.", "shortest_distance_across_A": "The shortest distance between an atom of the substrate and one of the film.", "interface_dipole_eV": "How far joining raises the film's levels against the substrate's, from where a common vacuum level puts them.", "standard_errors": "Rough allowances for tied endings, a field in a slab, charge in r²SCAN's bands or a semimetal's gap on the k-mesh. They aren't statistical, and leave out the method's own error."}, "search": ["the learned potential PET-MAD, with D3's dispersion, relaxed 48 placings of 3 pairs of endings, and has a work of separation of 2.09 J/m² for this one", "Cu₂SiS₃ ends, before relaxing and in one cell of its face, in CuSiS₂, Cu₂S₂ at 1.9 Å", "Ni₂Si ends, before relaxing and in one cell of its face, in Ni, Si at 0.6 Å, Ni at 1.0 Å, Ni at 1.9 Å"], "other_endings": ["in the same DFT with Ni₂Si ending in Ni, Si at 0.4 Å, Ni at 1.0 Å, Ni at 1.6 Å, which ranks 0.06 J/m² behind: electron barrier 1.47 eV, hole barrier 1.04 eV, dipole −0.50 eV and work of separation 2.02 J/m², with a bare work function of 4.53 eV for Ni₂Si and Si–S nearest across (its joined cell's furthest atom, of Si, moved 0.52 Å)", "in the same DFT with Ni₂Si ending in Si, Ni at 0.4 Å, Ni at 1.2 Å, Si at 1.6 Å, which ranks 0.18 J/m² behind: electron barrier 1.13 eV, hole barrier 1.38 eV, dipole +0.22 eV and work of separation 1.92 J/m², with a bare work function of 4.91 eV for Ni₂Si and Si–S nearest across (its joined cell's furthest atom, of Si, moved 0.59 Å)", "another pair of endings ties with the first, in this ranking or in the potential's alone, so its values could have come first"], "bonding": "shortest distance across 2.15 Å (Ni–S, the film's atom first); contacts within 1.17 times their covalent radii and 0.7 Å of both atoms' shortest: Ni–S 5.4 per nm² at 2.15–2.16 Å, Si–Cu 2.7 per nm² at 2.39 Å, Ni–Si 2.7 per nm² at 2.48 Å, Si–Si 2.7 per nm² at 2.48 Å, Ni–Cu 2.7 per nm² at 2.55 Å", "structure": {"cell_A": [[6.266, 0.0, 0.0], [-1.976, 5.966, 0.0], [0.0, 0.0, 50.4]], "symbols": "S S Si Cu S Cu Cu S Cu Si S S S S Si Cu S Cu Cu S Cu Si S S S S Si Cu S Cu Cu S Cu Si S S S S Si Cu S Cu Cu S Cu Si S S Ni Si Ni Ni Si Ni Ni Si Ni Ni Si Ni Ni Si Ni Ni Si Ni Ni Si Ni Ni Si Ni Ni Si Ni Ni Si Ni Ni Si Ni Ni Si Ni Ni Si Ni Ni Si Ni Ni Si Ni Ni Si Ni", "substrate_atoms": 48, "positions_from_the_learned_potential_A": [[0.13, 2.33, 7.68], [2.09, 5.19, 7.81], [1.75, 3.28, 8.52], [5.87, 0.33, 8.55], [3.19, 2.32, 9.69], [-0.79, 2.97, 9.66], [1.22, 5.96, 9.78], [-0.97, 5.27, 9.96], [2.16, 2.99, 11.6], [0.1, 0.13, 11.65], [0.01, 2.23, 11.69], [2.29, 5.31, 11.76], [-0.84, 5.3, 13.44], [3.13, 2.23, 13.54], [3.22, 0.14, 13.54], [-0.99, 2.99, 13.57], [2.13, 5.27, 15.25], [6.25, 0.01, 15.31], [2.13, 3.0, 15.43], [-0.01, 2.29, 15.5], [3.13, 0.01, 17.17], [-0.9, 3.12, 17.2], [-0.99, 5.22, 17.21], [3.28, 2.32, 17.3], [0.14, 2.32, 18.98], [2.14, 5.22, 19.07], [2.23, 3.12, 19.08], [0.0, 0.01, 19.11], [3.12, 2.29, 20.78], [5.27, 3.0, 20.85], [3.12, 0.01, 20.96], [-1.0, 5.27, 21.03], [2.15, 2.99, 22.7], [0.09, 0.14, 22.73], [-0.0, 2.23, 22.74], [2.29, 5.3, 22.83], [-0.84, 5.29, 24.51], [3.17, 2.23, 24.56], [3.22, 0.14, 24.62], [-0.94, 2.97, 24.68], [2.13, 5.29, 26.34], [6.24, 0.06, 26.33], [2.12, 3.02, 26.38], [0.01, 2.3, 26.59], [3.11, 0.06, 28.32], [-0.97, 3.02, 28.37], [-0.97, 5.18, 28.16], [3.25, 2.33, 28.2], [4.39, 1.4, 42.72], [2.32, 0.63, 42.36], [0.44, 1.99, 41.97], [-1.3, 5.51, 41.17], [5.16, 0.84, 40.72], [2.98, 0.15, 40.1], [0.93, 1.64, 39.49], [-1.05, 5.34, 38.9], [4.91, 1.02, 38.5], [2.49, 0.52, 37.66], [0.22, 2.14, 37.3], [-1.77, 5.86, 36.68], [4.41, 1.39, 36.03], [2.28, 0.65, 35.41], [0.42, 2.0, 35.05], [-1.28, 5.5, 34.22], [5.12, 0.87, 33.83], [2.97, 0.15, 33.2], [0.91, 1.65, 32.58], [-1.05, 5.33, 32.0], [4.89, 1.05, 31.59], [2.36, 0.6, 30.71], [0.24, 2.13, 30.29], [4.33, 5.84, 29.97], [0.27, 4.38, 42.72], [4.46, 3.61, 42.36], [2.59, 4.97, 41.97], [2.82, 2.53, 41.17], [1.04, 3.82, 40.72], [5.13, 3.13, 40.1], [3.08, 4.62, 39.49], [3.07, 2.36, 38.9], [0.79, 4.0, 38.5], [4.64, 3.5, 37.66], [2.37, 5.12, 37.3], [2.35, 2.88, 36.68], [0.29, 4.37, 36.03], [4.43, 3.63, 35.41], [2.57, 4.98, 35.03], [2.84, 2.52, 34.22], [1.0, 3.85, 33.83], [5.12, 3.13, 33.22], [3.05, 4.62, 32.5], [3.1, 2.34, 32.02], [0.73, 4.03, 31.59], [4.67, 3.46, 30.73], [2.2, 5.25, 30.32], [2.32, 3.04, 30.01]], "relaxed_positions_A": [[0.13, 2.33, 7.68], [2.09, 5.19, 7.81], [1.75, 3.28, 8.52], [5.87, 0.33, 8.55], [3.19, 2.32, 9.69], [-0.79, 2.97, 9.66], [1.22, 5.96, 9.78], [-0.97, 5.27, 9.96], [2.16, 2.99, 11.6], [0.1, 0.13, 11.65], [0.01, 2.23, 11.69], [2.29, 5.31, 11.76], [-0.84, 5.3, 13.44], [3.13, 2.23, 13.54], [3.22, 0.14, 13.54], [-0.99, 2.99, 13.57], [2.13, 5.27, 15.25], [6.25, 0.01, 15.31], [2.13, 3.0, 15.43], [-0.01, 2.29, 15.5], [3.13, 0.01, 17.17], [-0.9, 3.12, 17.2], [-0.99, 5.22, 17.21], [3.28, 2.32, 17.3], [0.14, 2.32, 18.98], [2.14, 5.22, 19.07], [2.23, 3.12, 19.08], [0.0, 0.01, 19.11], [3.12, 2.29, 20.78], [5.27, 3.0, 20.85], [3.12, 0.01, 20.96], [-1.0, 5.27, 21.03], [2.15, 2.99, 22.7], [0.09, 0.14, 22.73], [-0.0, 2.23, 22.74], [2.29, 5.3, 22.83], [-0.84, 5.3, 24.51], [3.16, 2.24, 24.56], [3.22, 0.15, 24.62], [-0.96, 2.99, 24.66], [2.12, 5.29, 26.35], [6.23, 0.09, 26.33], [2.07, 3.01, 26.37], [-0.03, 2.32, 26.6], [3.11, 0.06, 28.34], [-1.02, 3.04, 28.37], [-0.99, 5.2, 28.14], [3.21, 2.33, 28.18], [4.39, 1.41, 42.74], [2.32, 0.64, 42.38], [0.44, 2.0, 41.99], [-1.3, 5.52, 41.19], [5.16, 0.85, 40.74], [2.98, 0.16, 40.12], [0.93, 1.64, 39.51], [-1.05, 5.35, 38.92], [4.91, 1.02, 38.52], [2.49, 0.52, 37.68], [0.22, 2.15, 37.32], [-1.77, 5.87, 36.7], [4.41, 1.39, 36.05], [2.28, 0.66, 35.43], [0.43, 2.0, 35.07], [-1.27, 5.49, 34.23], [5.14, 0.86, 33.85], [3.0, 0.14, 33.23], [0.94, 1.64, 32.6], [-1.03, 5.31, 32.0], [4.92, 1.02, 31.62], [2.39, 0.58, 30.73], [0.23, 2.14, 30.31], [4.36, 5.85, 29.99], [0.27, 4.39, 42.74], [4.46, 3.62, 42.38], [2.59, 4.98, 41.99], [2.82, 2.54, 41.19], [1.04, 3.83, 40.74], [5.13, 3.14, 40.12], [3.08, 4.63, 39.51], [3.07, 2.36, 38.92], [0.79, 4.01, 38.52], [4.64, 3.51, 37.68], [2.37, 5.13, 37.32], [2.35, 2.88, 36.7], [0.29, 4.38, 36.05], [4.43, 3.64, 35.43], [2.57, 4.99, 35.06], [2.85, 2.51, 34.23], [1.02, 3.84, 33.85], [5.15, 3.12, 33.25], [3.07, 4.61, 32.55], [3.12, 2.33, 32.01], [0.77, 4.01, 31.62], [4.67, 3.47, 30.75], [2.23, 5.23, 30.32], [2.32, 3.01, 30.02]], "largest_force_eV_per_A": 0.01}, "run_times": ["structure search with the learned potential PET-MAD and D3 (96 atoms): 198 s on 16 vCPUs (AMD EPYC).", "r²SCAN+rVV10 potentials and edges of a bulk crystal in our DFT code (12 atoms): 11 s on 16 vCPUs (AMD EPYC).", "HSE06 band edges of a bulk crystal in our DFT code (12 atoms): 19 s on 16 vCPUs (AMD EPYC).", "r²SCAN+rVV10 relaxation of a slab in our DFT code, 7 runs (48 to 96 atoms): 91 to 680 s each on 16 vCPUs (AMD EPYC, Intel Xeon).", "r²SCAN+rVV10 single point of a slab in our DFT code, 7 runs (48 to 96 atoms): 40 to 731 s each on 16 vCPUs (AMD EPYC, Intel Xeon)."]}